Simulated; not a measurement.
{"material": "Pm-3m VIr₃(110) on P4mm PbTiO₃(100)", "family": "metals on semiconductors and insulators", "design": {"substrate": "PbTiO3", "film": "VIr3", "fit": 1}, "method": "One abrupt interface between two stoichiometric slabs in vacuum, at 0 K, with the film strained to the substrate. Indices are on the axes of each space group's standard setting. Each crystal was relaxed beforehand in r²SCAN+rVV10 in VASP. The learned potential PET-MAD ranked its faces and endings, and with D3 chose the arrangement, and but for magnetic metals and some other magnets set the film's thinning and inner displacements and each slab's far face, which DFT holds as they are. r²SCAN+rVV10 in our DFT code (PAW, 480 eV, dipole correction) relaxed up to 6 Å on each side of the interface, and the same atoms of each slab alone, for up to three pairs of endings. The values are those of the pair with the highest work of separation less the cost of its two cuts, which is the potential's less what the bare slabs gain in DFT. Band edges are those of the unstrained bulk crystals in HSE06, plus any spin–orbit shift from r²SCAN in VASP, lined up by the atoms' potentials in each slab's middle, and followed to the interface along any field there.", "check_against_measurements": {"summary": "The barriers were compared with published measurements on 249 pairs, whatever face was measured and with a pair's two barriers related by its measured gap, and were 0.45 eV off for electrons and 0.53 for holes (root mean square), with the largest misses on wide gaps. Their differences between two substrates under one metal beat predicting none, though for electrons only narrowly without the gaps of over 5 eV, but those between two metals on one substrate didn't: they were 0.44 eV off against 0.38, though 70% of those measured at 0.2 eV or more had the right sign. The works were compared with those of 62 pairs, mostly from liquid drops on ceramics or glass and then raised by 28% (the median by which the solid metals' calculated surface energies exceed their liquids' measured surface tensions), and were 0.76 J/m² too high on average, most of all on nitrides, SiC and diamond, and their differences were worse than predicting none (1.04 against 0.54 J/m²). The dipole is unchecked. Where two metals' barriers were calculated to differ by 0.65 eV or more, the measured difference was typically a third of that, so a ranking of metals is the calculation's, and may not hold in real contacts. The 25 electron barriers that were calculated at 0.6 eV or less, with 1.5 eV or more for holes, were 0.5 eV too low on average. About a fifth of the library was added after this comparison: most of its magnets, ordered alloys and semimetals, every crystal of over 24 atoms, and those with Pr, Nd or a noble gas. Eleven electron barriers with those metals, seven of them Cr's, were then 0.77 eV off, or 0.43 without Cr on BN, which was 2.2 eV too low. Three more were stopped unfinished.", "properties": {"electron barrier": {"bar": "missed, with an error in a change of substrate of 0.63 eV, against a bar of 0.40 and 1.31 for predicting no change", "least_change_taken_as_resolved": "0.65 eV"}, "hole barrier": {"bar": "missed, with an error in a change of substrate of 0.80 eV, against a bar of 0.40 and 1.71 for predicting no change", "least_change_taken_as_resolved": "0.8 eV"}}, "failed": {"a barrier's change between two metals on one substrate": "an error of 0.44 eV, against a bar of 0.40 and 0.38 for predicting no change", "work of separation": "an error in a change of 1.04 J/m², against a bar of 0.45 and 0.54 for predicting no change"}}, "known_limit": "Against measurements of liquid metals on crystals with a gap, this method's works of separation did worse than predicting no change. They are those of ideal, clean faces, and can be many times the measured ones, above all on diamond, SiC and nitrides.", "warnings": ["Nothing tests how far the two crystals would react in time, or whether this interface could be grown. Other faces, endings or oxygen contents can give very different values."], "substrate": {"formula": "PbTiO3", "space_group": "P4mm", "lattice_lengths_A": [3.895, 3.895, 4.133], "face": "(100)", "cells_in_the_ending": 1, "outer_planes_before_relaxing": "TiO₂, PbO at 1.9 Å", "on_the_relaxed_bare_face": "each element's outermost atom lies at a depth of 0.0 Å for O, 0.2 Å for Ti and 1.7 Å for Pb", "hse06_gap_eV": 2.86, "r2scan_rvv10_gap_without_spin_orbit_coupling_eV": 2.0, "spin_orbit_coupling_included": true, "bare_ionisation_energy_eV": 6.21, "bare_electron_affinity_eV": 3.35}, "film": {"formula": "VIr3", "space_group": "Pm-3m", "lattice_lengths_A": [3.8, 3.8, 3.8], "face": "(110)", "cells_in_the_ending": 1, "outer_planes_before_relaxing": "Ir₂, VIr at 1.3 Å, Ir₂ at 2.7 Å", "on_the_relaxed_bare_face": "each element's outermost atom lies at a depth of 0.0 Å for Ir and 1.1 Å for V", "note": "The lattice lengths are the unstrained crystal's, and the bare levels the strained film's.", "bare_work_function_eV": 4.69}, "fit": "3 cells of VIr₃(110) on 4 of PbTiO₃(100), with [001] along [010], in 64.4 Å² and 160 atoms; the film is strained by +2.5% and +2.5% in the plane and −0.9% along its normal", "values": {"electron_barrier_eV": 0.92, "hole_barrier_eV": 1.93, "work_of_separation_J_per_m2": 2.12, "shortest_distance_across_A": 2.09, "interface_dipole_eV": 0.42}, "standard_errors": {"electron_barrier_eV": 0.17, "hole_barrier_eV": 0.17, "interface_dipole_eV": 0.01, "shortest_distance_across_A": 0.09}, "definitions": {"electron_barrier_eV": "The substrate's conduction edge less the Fermi level.", "hole_barrier_eV": "The Fermi level less the substrate's valence edge.", "work_of_separation_J_per_m2": "The energy to part the interface into two relaxed slabs, with the film still strained.", "shortest_distance_across_A": "The shortest distance between an atom of the substrate and one of the film.", "interface_dipole_eV": "How far joining raises the film's levels against the substrate's, from where a common vacuum level puts them.", "standard_errors": "Rough allowances for tied endings, a field in a slab, charge in r²SCAN's bands or a semimetal's gap on the k-mesh. They aren't statistical, and leave out the method's own error."}, "search": ["the learned potential PET-MAD, with D3's dispersion, relaxed 32 placings of 4 pairs of endings, and has a work of separation of 2.04 J/m² for this one", "PbTiO₃ ends, before relaxing and in one cell of its face, in TiO₂, PbO at 1.9 Å", "VIr₃ ends, before relaxing and in one cell of its face, in Ir₂, VIr at 1.3 Å, Ir₂ at 2.7 Å"], "other_endings": ["in the same DFT with VIr₃ ending in VIr, Ir₂ at 1.3 Å, VIr at 2.7 Å, which ranks 0.00 J/m² behind: electron barrier 0.59 eV, hole barrier 2.27 eV, dipole +0.39 eV and work of separation 2.12 J/m², with a bare work function of 4.33 eV for VIr₃ and V–O nearest across (its joined cell's furthest atom, of O, moved 0.40 Å)", "in the same DFT with PbTiO₃ ending in PbO, TiO₂ at 1.9 Å and VIr₃ ending in VIr, Ir₂ at 1.3 Å, VIr at 2.7 Å, which ranks 0.12 J/m² behind: electron barrier 0.77 eV, hole barrier 2.09 eV, dipole +1.29 eV and work of separation 2.02 J/m², with a bare ionisation energy of 5.13 eV for PbTiO₃, a bare work function of 4.33 eV for VIr₃ and V–O nearest across (its joined cell's furthest atom, of O, moved 0.94 Å; less sure, for the start of a reaction or of mixing)", "another pair of endings ties with the first, in this ranking or in the potential's alone, so its values could have come first"], "bonding": "shortest distance across 2.09 Å (Ir–O, the film's atom first); contacts within 1.17 times their covalent radii and 0.7 Å of both atoms' shortest: Ir–O 9.3 per nm² at 2.09–2.14 Å, Ir–Ti 7.8 per nm² at 2.62–3.34 Å, V–Ti 1.6 per nm² at 3.24 Å", "structure": {"cell_A": [[3.895, 0.0, 0.0], [0.0, 16.532, 0.0], [0.0, 0.0, 44.8]], "symbols": "Pb O Ti O O Pb O Ti O O Pb O Ti O O Pb O Ti O O Pb O Ti O O Pb O Ti O O Pb O Ti O O Pb O Ti O O Pb O Ti O O Pb O Ti O O Pb O Ti O O Pb O Ti O O Pb O Ti O O Pb O Ti O O Pb O Ti O O Pb O Ti O O Pb O Ti O O Pb O Ti O O Pb O Ti O O Pb O Ti O O V Ir Ir Ir V Ir Ir Ir V Ir Ir Ir V Ir Ir Ir V Ir Ir Ir V Ir Ir Ir V Ir Ir Ir V Ir Ir Ir V Ir Ir Ir V Ir Ir Ir V Ir Ir Ir V Ir Ir Ir V Ir Ir Ir V Ir Ir Ir V Ir Ir Ir", "substrate_atoms": 100, "positions_from_the_learned_potential_A": [[0.01, 16.36, 6.82], [1.95, 2.58, 6.81], [1.95, 2.21, 8.66], [1.94, 0.44, 8.67], [3.89, 2.58, 8.69], [0.01, 16.52, 10.69], [1.94, 2.56, 10.66], [1.95, 2.23, 12.6], [1.95, 0.44, 12.6], [0.0, 2.54, 12.6], [0.0, 0.02, 14.54], [1.95, 2.54, 14.54], [1.95, 2.23, 16.49], [1.95, 0.44, 16.49], [0.0, 2.54, 16.49], [0.0, 0.02, 18.44], [1.95, 2.54, 18.44], [1.93, 2.27, 20.38], [1.94, 0.48, 20.42], [3.89, 2.57, 20.41], [3.87, 0.06, 22.27], [1.95, 2.66, 22.34], [1.87, 2.06, 24.22], [1.92, 0.36, 23.86], [3.87, 2.37, 24.23], [0.01, 3.96, 6.82], [1.95, 6.71, 6.81], [1.95, 6.35, 8.66], [1.94, 4.57, 8.67], [3.89, 6.71, 8.69], [0.01, 4.12, 10.69], [1.94, 6.69, 10.66], [1.95, 6.36, 12.6], [1.95, 4.58, 12.6], [0.0, 6.68, 12.6], [0.0, 4.15, 14.54], [1.95, 6.68, 14.54], [1.95, 6.36, 16.49], [1.95, 4.58, 16.49], [0.0, 6.68, 16.49], [0.0, 4.15, 18.44], [1.95, 6.68, 18.44], [1.95, 6.34, 20.38], [1.97, 4.57, 20.35], [0.01, 6.66, 20.36], [3.8, 4.19, 22.39], [1.98, 6.55, 22.32], [1.93, 6.49, 24.26], [2.16, 4.68, 24.45], [0.03, 6.86, 24.24], [0.01, 8.09, 6.82], [1.95, 10.85, 6.81], [1.95, 10.48, 8.66], [1.94, 8.7, 8.67], [3.89, 10.84, 8.69], [0.01, 8.25, 10.69], [1.94, 10.82, 10.66], [1.95, 10.5, 12.6], [1.95, 8.71, 12.6], [0.0, 10.81, 12.6], [0.0, 8.28, 14.54], [1.95, 10.81, 14.54], [1.95, 10.5, 16.49], [1.95, 8.71, 16.49], [0.0, 10.81, 16.49], [0.0, 8.28, 18.44], [1.95, 10.81, 18.44], [1.93, 10.53, 20.38], [1.94, 8.75, 20.41], [3.89, 10.84, 20.4], [3.87, 8.35, 22.28], [1.95, 10.92, 22.34], [1.87, 10.38, 24.23], [1.93, 8.65, 23.95], [3.87, 10.65, 24.21], [0.01, 12.23, 6.82], [1.95, 14.98, 6.81], [1.95, 14.61, 8.66], [1.94, 12.84, 8.67], [3.89, 14.98, 8.69], [0.01, 12.38, 10.69], [1.94, 14.96, 10.66], [1.95, 14.63, 12.6], [1.95, 12.84, 12.6], [0.0, 14.94, 12.6], [0.0, 12.41, 14.54], [1.95, 14.94, 14.54], [1.95, 14.63, 16.49], [1.95, 12.84, 16.49], [0.0, 14.94, 16.49], [0.0, 12.41, 18.44], [1.95, 14.94, 18.44], [1.95, 14.59, 20.38], [1.96, 12.83, 20.34], [0.01, 14.91, 20.36], [3.8, 12.46, 22.37], [1.99, 14.76, 22.33], [1.94, 14.74, 24.26], [2.15, 12.91, 24.44], [0.04, 15.12, 24.28], [1.51, 0.62, 37.92], [1.51, 3.37, 37.99], [3.46, 15.79, 36.94], [3.45, 1.97, 36.94], [1.51, 3.38, 35.49], [1.51, 0.62, 35.49], [3.45, 2.0, 34.2], [3.45, 15.77, 34.21], [1.51, 0.62, 32.86], [1.51, 3.37, 32.86], [3.46, 15.77, 31.52], [3.46, 2.0, 31.53], [1.52, 3.37, 30.14], [1.49, 0.61, 30.2], [3.44, 2.0, 28.87], [3.42, 15.76, 28.86], [1.63, 0.66, 27.44], [1.48, 3.38, 27.58], [3.43, 15.76, 26.26], [3.49, 1.96, 26.28], [1.51, 11.65, 37.92], [1.51, 14.39, 37.99], [3.46, 10.28, 36.94], [3.45, 12.99, 36.94], [1.51, 14.4, 35.49], [1.51, 11.64, 35.49], [3.45, 13.03, 34.2], [3.45, 10.25, 34.21], [1.51, 11.64, 32.86], [1.51, 14.4, 32.86], [3.46, 10.26, 31.52], [3.46, 13.02, 31.53], [1.51, 14.41, 30.14], [1.51, 11.64, 30.19], [3.45, 13.03, 28.87], [3.48, 10.24, 28.87], [1.53, 11.66, 27.5], [1.45, 14.39, 27.55], [3.55, 10.31, 26.27], [3.28, 12.96, 26.26], [1.51, 6.14, 37.92], [1.51, 8.88, 37.99], [3.46, 4.77, 36.94], [3.45, 7.48, 36.94], [1.51, 8.89, 35.49], [1.51, 6.13, 35.49], [3.45, 7.52, 34.2], [3.45, 4.74, 34.21], [1.51, 6.13, 32.86], [1.51, 8.88, 32.86], [3.46, 4.75, 31.52], [3.46, 7.51, 31.53], [1.53, 8.88, 30.12], [1.52, 6.13, 30.19], [3.49, 7.52, 28.86], [3.47, 4.74, 28.88], [1.52, 6.15, 27.49], [1.58, 8.88, 27.54], [3.31, 4.74, 26.27], [3.52, 7.41, 26.26]], "relaxed_positions_A": [[0.01, 16.36, 6.82], [1.95, 2.58, 6.81], [1.95, 2.21, 8.66], [1.94, 0.44, 8.67], [3.89, 2.58, 8.69], [0.01, 16.52, 10.69], [1.94, 2.56, 10.66], [1.95, 2.23, 12.6], [1.95, 0.44, 12.6], [0.0, 2.54, 12.6], [0.0, 0.02, 14.54], [1.95, 2.54, 14.54], [1.95, 2.23, 16.49], [1.95, 0.44, 16.49], [0.0, 2.54, 16.49], [0.0, 0.02, 18.44], [1.95, 2.54, 18.44], [1.93, 2.26, 20.39], [1.95, 0.48, 20.42], [3.89, 2.57, 20.41], [3.87, 0.08, 22.28], [1.95, 2.66, 22.34], [1.88, 2.08, 24.23], [1.93, 0.37, 23.89], [3.88, 2.36, 24.24], [0.01, 3.96, 6.82], [1.95, 6.71, 6.81], [1.95, 6.35, 8.66], [1.94, 4.57, 8.67], [3.89, 6.71, 8.69], [0.01, 4.12, 10.69], [1.94, 6.69, 10.66], [1.95, 6.36, 12.6], [1.95, 4.58, 12.6], [0.0, 6.68, 12.6], [0.0, 4.15, 14.54], [1.95, 6.68, 14.54], [1.95, 6.36, 16.49], [1.95, 4.58, 16.49], [0.0, 6.68, 16.49], [0.0, 4.15, 18.44], [1.95, 6.68, 18.44], [1.94, 6.35, 20.39], [1.96, 4.57, 20.35], [0.0, 6.66, 20.37], [3.81, 4.19, 22.34], [1.98, 6.54, 22.33], [1.92, 6.48, 24.27], [2.13, 4.65, 24.49], [0.02, 6.83, 24.24], [0.01, 8.09, 6.82], [1.95, 10.85, 6.81], [1.95, 10.48, 8.66], [1.94, 8.7, 8.67], [3.89, 10.84, 8.69], [0.01, 8.25, 10.69], [1.94, 10.82, 10.66], [1.95, 10.5, 12.6], [1.95, 8.71, 12.6], [0.0, 10.81, 12.6], [0.0, 8.28, 14.54], [1.95, 10.81, 14.54], [1.95, 10.5, 16.49], [1.95, 8.71, 16.49], [0.0, 10.81, 16.49], [0.0, 8.28, 18.44], [1.95, 10.81, 18.44], [1.92, 10.53, 20.39], [1.94, 8.74, 20.43], [3.88, 10.83, 20.4], [3.86, 8.36, 22.31], [1.93, 10.92, 22.34], [1.87, 10.39, 24.24], [1.94, 8.65, 24.0], [3.86, 10.63, 24.21], [0.01, 12.23, 6.82], [1.95, 14.98, 6.81], [1.95, 14.61, 8.66], [1.94, 12.84, 8.67], [3.89, 14.98, 8.69], [0.01, 12.38, 10.69], [1.94, 14.96, 10.66], [1.95, 14.63, 12.6], [1.95, 12.84, 12.6], [0.0, 14.94, 12.6], [0.0, 12.41, 14.54], [1.95, 14.94, 14.54], [1.95, 14.63, 16.49], [1.95, 12.84, 16.49], [0.0, 14.94, 16.49], [0.0, 12.41, 18.44], [1.95, 14.94, 18.44], [1.94, 14.6, 20.38], [1.96, 12.83, 20.34], [0.01, 14.92, 20.36], [3.78, 12.46, 22.35], [2.0, 14.76, 22.34], [1.94, 14.76, 24.27], [2.16, 12.91, 24.49], [0.05, 15.1, 24.27], [1.57, 0.58, 37.9], [1.57, 3.33, 37.97], [3.51, 15.75, 36.92], [3.51, 1.93, 36.92], [1.57, 3.33, 35.47], [1.57, 0.58, 35.47], [3.51, 1.96, 34.18], [3.51, 15.72, 34.18], [1.57, 0.58, 32.84], [1.57, 3.33, 32.84], [3.51, 15.73, 31.5], [3.51, 1.95, 31.51], [1.57, 3.32, 30.12], [1.56, 0.58, 30.2], [3.49, 1.97, 28.86], [3.49, 15.71, 28.85], [1.69, 0.59, 27.39], [1.54, 3.35, 27.57], [3.47, 15.7, 26.26], [3.52, 1.96, 26.27], [1.57, 11.6, 37.9], [1.57, 14.35, 37.97], [3.51, 10.24, 36.92], [3.51, 12.95, 36.92], [1.57, 14.36, 35.47], [1.57, 11.6, 35.47], [3.51, 12.98, 34.18], [3.51, 10.21, 34.18], [1.57, 11.6, 32.84], [1.57, 14.35, 32.84], [3.51, 10.22, 31.5], [3.51, 12.98, 31.51], [1.56, 14.37, 30.12], [1.57, 11.59, 30.18], [3.51, 12.98, 28.86], [3.53, 10.22, 28.85], [1.58, 11.59, 27.48], [1.51, 14.33, 27.55], [3.61, 10.27, 26.26], [3.35, 12.94, 26.24], [1.57, 6.09, 37.9], [1.57, 8.84, 37.97], [3.51, 4.73, 36.92], [3.51, 7.44, 36.92], [1.57, 8.84, 35.47], [1.57, 6.09, 35.47], [3.51, 7.47, 34.18], [3.51, 4.7, 34.18], [1.57, 6.09, 32.84], [1.57, 8.84, 32.84], [3.51, 4.71, 31.5], [3.51, 7.46, 31.51], [1.59, 8.84, 30.11], [1.57, 6.09, 30.18], [3.54, 7.47, 28.86], [3.52, 4.7, 28.86], [1.56, 6.12, 27.47], [1.63, 8.84, 27.57], [3.36, 4.7, 26.24], [3.59, 7.38, 26.25]], "largest_force_eV_per_A": 0.015}, "run_times": ["structure search with the learned potential PET-MAD and D3 (160 atoms): 345 s on 16 vCPUs (AMD EPYC).", "r²SCAN+rVV10 potentials and edges of a bulk crystal in our DFT code (5 atoms): 4 s on 16 vCPUs (AMD EPYC).", "HSE06 band edges of a bulk crystal in our DFT code (5 atoms): 10 s on 16 vCPUs (AMD EPYC).", "r²SCAN+rVV10 relaxation of a slab in our DFT code, 7 runs (60 to 160 atoms): 55 to 1,000 s each on 16 vCPUs (AMD EPYC, Intel Xeon).", "r²SCAN+rVV10 single point of a slab in our DFT code, 7 runs (60 to 160 atoms): 30 to 337 s each on 16 vCPUs (AMD EPYC, Intel Xeon)."]}